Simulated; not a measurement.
{"property": "nucleation of a metal on a surface: a small cluster, flat against heaped", "metal": "Mg", "atoms": 4, "substrate": "Ir(111)", "series": ["Mg clusters on Ir(111), by the number of atoms", "Clusters of 4 atoms on Ir(111), by the metal", "Clusters of 4 Mg atoms, by the substrate"], "slab": "The slab was cut from the bulk crystal, and its lowest 32 atoms are held. Its cell has 64 atoms.", "method": "Plane-wave PAW DFT, with a dipole correction, a 3×3 k-mesh and 0.15 eV of Gaussian smearing, from which the energies are extrapolated to none. r²SCAN+rVV10 (cutoff 570 eV) chose the structures. RPBE (420 eV) and PBEsol (420 eV) relaxed those again wherever they give a value, with no wider search. Each of these has its own lattice constant. In the DFT code each final energy had a search for lower electronic states with collinear spins, which doesn't try every magnetic order. There is no spin–orbit, zero-point or thermal term, and no vibrations were calculated. The free atom is in each method's lowest state, which needn't be the real atom's.", "search": "The learned potentials PET-MAD-S v1.6.0 and PET-OMat-S v1.0.0 (with D3) relaxed 200 random, grown and altered starts, and any that split or came within 4.3 Å of its periodic image was dropped. r²SCAN+rVV10 at 450 eV on a 2×2 k-mesh shifted off Γ began to relax 17 of their low structures, and went on with 8, of which 3 had the full settings. A potential also chose some of the relaxations' steps, but every structure here ends on DFT's own forces (at most 0.06 eV/Å, or 0.08 in the other relaxed methods).", "definitions": "A cluster is heaped if an atom sits on top of others, or stands over 1.2 Å above one and clearly further from the slab, so an upright one counts. Any other is called flat, and can be tilted, puckered or even three-dimensional. Either may be a saddle. One under which a bond of the slab has parted counts apart, as reacted. Reactions, alloying and defects weren't searched for. But for their difference, the energies are of the lower of flat and heaped, and a positive binding is a gain.", "known_errors": "This method missed our own marks against measurements. In r²SCAN+rVV10, dimers' binding on metals had a median error of 47% (0.09 eV; always guessing the measured median gives 34%), too strong in 6 of 14, with the right sign in 10 of 11 changes over 0.1 eV. Lone atoms' binding, nearly all on metals, had a median error of 26% (0.53 eV; always guessing the measured median gives 15%), too strong in 21 of 26, with the right sign in 48 of 62 changes over 0.1 eV. Whether the flat cluster of six is the lower gave the observed wetting in 50 of 59 pairs, and wrongly said 'wets' in 9 and 'does not wet' in 0, while guessing that metals alone are wetted gets 50. No nitride, silica or passivated face was among these. A search of twice the effort from another seed, on 25 random pairs of this sort, ended over 0.1 eV lower for 8 of 129 structures and as much higher for 1 (by at most 1.2 eV, or 11% of that one's binding against free atoms). It found 6 forms that the first hadn't, and missed 3. With a denser mesh (and a metal one layer thicker) or a wider sheet, the binding per atom of 12 clusters of four against free atoms moved by at most 0.09 eV (2%). Heaped less flat moved by at most 0.11 eV (10% of its mean size), but for one case whose new search missed the lowest heap, by 2.0 eV.", "energies_eV": {"heaped less flat, for the whole cluster (positive if flat is lower)": {"r²SCAN+rVV10": 1.95, "RPBE": 1.51, "PBEsol": 1.83}, "binding per atom, against lone adatoms": {"r²SCAN+rVV10": -0.13, "RPBE": -0.08, "PBEsol": -0.14}, "binding of the last atom, against a lone adatom": {"r²SCAN+rVV10": -0.28, "RPBE": -0.2, "PBEsol": -0.27}, "energy per atom over the bulk metal": {"r²SCAN+rVV10": -1.05, "RPBE": -0.77, "PBEsol": -0.96}, "binding per atom, against free atoms": {"r²SCAN+rVV10": 2.86, "RPBE": 2.11, "PBEsol": 2.68}, "binding against two clusters, of 2 and 2 atoms": {"r²SCAN+rVV10": -0.14, "RPBE": -0.04, "PBEsol": -0.14}}, "agreement_on_the_sign": {"heaped less flat, for the whole cluster (positive if flat is lower)": "all 3 methods agree", "binding per atom, against lone adatoms": "all 3 methods agree"}, "structures_in_r²SCAN+rVV10": {"surface_cell_ang": [[10.84, 0.0], [5.42, 9.39]], "flat": {"shape": "planar", "raised_atoms": 0, "distances_between_neighbours_ang": [3.05, 3.05, 3.13, 3.17, 3.17], "each_atom's_nearest_in_the_slab_ang": ["Ir 2.61, Ir 2.66, Ir 2.75", "Ir 2.58, Ir 2.59, Ir 2.82", "Ir 2.61, Ir 2.66, Ir 2.76", "Ir 2.55, Ir 2.71, Ir 2.71"], "heights_over_the_clean_slab's_highest_atom_but_H_ang": [2.2, 2.14, 2.2, 2.16], "largest_move_of_a_slab_atom_but_H_ang": 0.09, "bader_charge_e": 4.97, "atoms'_Hirshfeld_moments_muB": [0.0, 0.0, 0.0, 0.0], "moment_of_the_cell_muB": 0.0, "work_function_eV": 3.64, "binding_within_the_cluster_lifted_off_and_frozen_eV": 0.86, "binding_of_that_frozen_cluster_to_the_slab_eV": 10.59, "distance_to_its_periodic_image_ang": 6.7, "atoms_from_its_middle_ang": ["Mg 0.81 -1.34 0.03", "Mg -2.36 -1.36 -0.03", "Mg -0.75 1.37 0.03", "Mg 2.30 1.33 -0.02"], "nearest_slab_atoms_ang": ["Ir 3.47 2.00 -2.18", "Ir -3.42 -0.34 -2.16", "Ir -2.01 -2.79 -2.16", "Ir 0.71 -2.78 -2.15", "Ir -2.06 2.00 -2.15", "Ir 0.70 2.01 -2.10", "Ir 2.09 -0.40 -2.10", "Ir -0.68 -0.39 -2.09"]}, "heaped": {"shape": "three-dimensional", "raised_atoms": 1, "distances_between_neighbours_ang": [3.03, 3.03, 3.03, 3.25, 3.25, 3.25], "each_atom's_nearest_in_the_slab_ang": ["Ir 2.55, Ir 2.74, Ir 2.74", "Ir 2.55, Ir 2.74, Ir 2.74", "Ir 4.76", "Ir 2.55, Ir 2.74, Ir 2.74"], "heights_over_the_clean_slab's_highest_atom_but_H_ang": [2.18, 2.18, 4.56, 2.18], "largest_move_of_a_slab_atom_but_H_ang": 0.09, "bader_charge_e": 3.41, "atoms'_Hirshfeld_moments_muB": [0.2, 0.2, 0.3, 0.2], "moment_of_the_cell_muB": 1.2, "work_function_eV": 3.46, "binding_within_the_cluster_lifted_off_and_frozen_eV": 1.69, "binding_of_that_frozen_cluster_to_the_slab_eV": 7.81, "distance_to_its_periodic_image_ang": 7.6, "atoms_from_its_middle_ang": ["Mg 1.62 0.94 -0.59", "Mg 0.00 -1.88 -0.59", "Mg 0.00 0.00 1.78", "Mg -1.62 0.94 -0.59"], "nearest_slab_atoms_ang": ["Ir 0.00 -3.19 -2.78", "Ir -2.77 1.60 -2.78", "Ir 2.77 1.60 -2.78", "Ir 1.39 -0.80 -2.69", "Ir 0.00 1.61 -2.69", "Ir -1.39 -0.80 -2.69"]}}, "lone_adatom": {"binding_against_the_free_atom_eV": {"r²SCAN+rVV10": 2.99, "RPBE": 2.19, "PBEsol": 2.82}, "in_r²SCAN+rVV10": {"each_atom's_nearest_in_the_slab_ang": ["Ir 2.61, Ir 2.61, Ir 2.61"], "heights_over_the_clean_slab's_highest_atom_but_H_ang": [2.06], "largest_move_of_a_slab_atom_but_H_ang": 0.07, "bader_charge_e": 1.41, "atoms'_Hirshfeld_moments_muB": [0.0], "moment_of_the_cell_muB": 0.0, "work_function_eV": 4.38}}, "free_atom's_unpaired_electrons": {"r²SCAN+rVV10": 0.0, "RPBE": 0.0, "PBEsol": 0.0}, "bulk_metal_cohesive_energy_eV": {"r²SCAN+rVV10": 1.82, "RPBE": 1.33, "PBEsol": 1.72}, "clean_slab_in_r²SCAN+rVV10": {"work_function_eV": 5.57}, "other_runs": "Those of the lone adatom, the clean slab and the other references are in this pair's record of two atoms, and each smaller cluster's in its own.", "run_times": ["search for a cluster's structures on the learned potential PET-MAD-S v1.6.0 (68 atoms): 415 s on 8 vCPUs (AMD EPYC).", "search for a cluster's structures on the learned potential PET-OMat-S v1.0.0 (68 atoms): 229 s on 8 vCPUs (AMD EPYC).", "r²SCAN+rVV10 points of a first look at a cluster (first steps chosen on PET-MAD-S v1.6.0, corrected to them), in the DFT code, 10 runs (68 atoms): 17 to 22 s each on one H100.", "r²SCAN+rVV10 points of a first look at a cluster (first steps chosen on PET-OMat-S v1.0.0, corrected to them), in the DFT code, 7 runs (68 atoms): 15 to 27 s each on one H100.", "r²SCAN+rVV10 points that relax a cluster (first steps chosen on PET-OMat-S v1.0.0, corrected to them), in the DFT code (68 atoms): 31 s on one H100.", "r²SCAN+rVV10 points that relax a cluster, with the search for lower states (first steps chosen on PET-OMat-S v1.0.0, corrected to them), in the DFT code (68 atoms): 51 s on one H100.", "r²SCAN+rVV10 points that relax a cluster, with the search for lower states (first steps chosen on PET-MAD-S v1.6.0, corrected to them), in the DFT code, 2 runs (68 atoms): 88 to 132 s each on one H100.", "RPBE points that relax a cluster, with the search for lower states (first steps chosen on PET-OMat-S v1.0.0, corrected to them), in the DFT code (68 atoms): 27 s on one H100.", "PBEsol points that relax a cluster, with the search for lower states (first steps chosen on PET-OMat-S v1.0.0, corrected to them), in the DFT code (68 atoms): 25 s on one H100.", "r²SCAN+rVV10 single points of a cluster lifted off its slab, with the search for lower states, in the DFT code, 2 runs (4 atoms): 10 to 11 s each on one H100.", "RPBE points that relax a cluster, with the search for lower states (first steps chosen on PET-MAD-S v1.6.0, corrected to them), in the DFT code (68 atoms): 34 s on one H100.", "PBEsol points that relax a cluster, with the search for lower states (first steps chosen on PET-MAD-S v1.6.0, corrected to them), in the DFT code (68 atoms): 25 s on one H100."]}